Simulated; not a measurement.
{"property": "how strain changes a point defect's energies", "host": "silicon", "formula": "Si", "defect": "Se on a site of Si paired with an interstitial Cl", "symbol": "Se_Si–Cl_i", "method": "Plane-wave PAW DFT, in a supercell of 256 sites with one k-point away from Γ, Gaussian smearing of 0.01 eV and no symmetry, at 0 K and without vibrations, dispersion or spin–orbit coupling. Each charge starts from its own lowest site, structure and spin, which a search of many sites, rebonded shapes and random moves had found in r²SCAN and HSE06, without strain and with an older build. Other low shapes or spins were tried again here, and any that came lower was taken. HSE06 relaxed the atoms to 0.005 eV/Å without strain, and to 0.01 at each strain of the series. DD-r²SCAN and r²SCAN each moved the atoms again, without strain. Each method has its own lattice and elastic constants, and its cutoff's middle is 390 eV in HSE06, 450 eV in DD-r²SCAN and 450 eV in r²SCAN. DD-r²SCAN is a dielectric-dependent global hybrid on r²SCAN, whose 8.5% of exact exchange is the inverse of r²SCAN's optical permittivity. G₀W₀ gives only the slope of the host's gap, on r²SCAN's orbitals and lattice and among 6×6×6 k-points, and warned that its gap or screening isn't converged. Each relaxed cell was searched for lower electronic states, with an open shell's net spin held. A strained one starts from the unstrained structure and magnetic order, so another form may come lower under strain. Dipoles come from the stress less the perfect supercell's, averaged over the defect's own symmetry. Charged formation energies have Kumagai and Oba's correction, with r²SCAN's static permittivity and its slope in the strain. Their dipoles take the band edge's own slope, in place of the program's estimated offset.", "known_error": "Against measurements, and as a share of their mean size, HSE06 missed the volumes of 12 dopants in Si, Ge, GaAs and diamond by 20% on average, the pressure shifts of 16 levels in Si, Ge, GaAs and InP by 19%, and the traceless dipoles of 6 defects in Si and diamond by 26%, with every clear sign right. Most of those levels' shifts are largely the band's own. No other host was checked, and so no oxide or nitride.", "definitions": "Strain and stress are positive in tension. The conventional cell's a lies along x and its b in the plane of x and y, and tensors are listed as xx, yy, zz, yz, xz and xy. The elastic dipole is minus the formation energy's slope in the strain, with the atoms' chemical potentials fixed. The relaxation volume is that energy's slope in the pressure, where 1 Å³ is 6.24 meV/GPa. It's the crystal's change of volume at a fixed number of sites. An atom's listed neighbours are only its nearest, and may leave out bonds that are over about a tenth longer. A charged defect's values depend on where its electrons go, and have the Fermi level tied to the valence band's top unless they name the conduction band. Where a strain splits either edge, dipoles and slopes take its mean, while the series takes the highest valence state and the lowest conduction one. Under biaxial strain the crystal is a film on the named plane with a free face, and under uniaxial stress a bar along the named direction with free sides, both by linear elasticity. Slopes are for the printed orientation under each equivalent plane or direction. The series takes at each sign the one that lowers the energy most, as if the defect could turn. Each charge is oriented and turned by itself, so the difference of two charges' printed slopes needn't be a level's.", "notes": ["At a biaxial strain of -2% in HSE06, the charge +1 may have changed its form, as an atom moved 0.47 Å.", "At a biaxial strain of -2% in HSE06, the charge 0 may have changed its form, as an atom moved 0.85 Å and its spin moved."], "host_crystal": {"space_group": "Fd-3m", "a_b_c_Å": {"HSE06": [5.439, 5.439, 5.439], "DD-r²SCAN": [5.438, 5.438, 5.438], "r²SCAN": [5.444, 5.444, 5.444]}, "volume_per_atom_Å3": {"HSE06": 20.11, "DD-r²SCAN": 20.1, "r²SCAN": 20.17}, "bulk_modulus_GPa": {"HSE06": 98, "DD-r²SCAN": 99, "r²SCAN": 97}, "elastic_constants_in_HSE06_GPa": {"C11": 169, "C12": 63, "C44": 81}, "band_gap_eV": {"HSE06": 1.14, "DD-r²SCAN": 1.13, "r²SCAN": 0.77}, "gap_under_pressure_meV_per_GPa": {"HSE06": -17.8, "DD-r²SCAN": -17.0, "r²SCAN": -17.7, "G₀W₀": -15.4}, "dipole_to_add_per_unit_charge_for_the_conduction_band_in_HSE06_eV": [-1.7, -1.7, -1.7, 0.0, 0.0, 0.0]}, "states": [{"charge": 1, "net_spin_μB": 0, "structure_in_HSE06": {"point_group_within_0.04_Å": "m", "in_words": "One Cl lies between the sites, with 1 Si at 2.06 Å. One Se lies between the sites, with 3 Si at 2.40 to 2.44 Å and 1 Cl at 2.69 Å. A site of Si, which in the perfect crystal has 4 neighbours at a mean 2.35 Å, is empty, with 3 Si at 2.57 to 2.58 Å and 1 Si at 3.13 Å from its middle. The host's other largest moves are Si by 0.77 Å and Si by 0.33 Å.", "nearest_atoms_Å": ["Cl -0.87 0.43 0.87", "Se 0.88 -0.63 -0.88", "Si -1.83 1.98 1.83", "Si 1.53 1.58 -1.53", "Si -1.36 -1.34 -1.54", "Si 1.54 -1.34 1.36", "Si -2.96 0.28 2.96"]}, "elastic_dipole_eV": {"HSE06": [14.7, 12.7, 14.7, 8.1, -10.7, -8.1], "DD-r²SCAN": [15.3, 13.5, 15.3, 8.7, -11.0, -8.7], "r²SCAN": [15.1, 13.4, 15.1, 8.5, -10.8, -8.5]}, "relaxation_volume_Å3": {"HSE06": 23.0, "DD-r²SCAN": 23.8, "r²SCAN": 24.1}, "relaxation_volume_with_the_Fermi_level_at_the_conduction_band_Å3": {"HSE06": 20.2, "DD-r²SCAN": 21.1, "r²SCAN": 21.3}, "slopes_of_the_formation_energy": {"meV_per_%_of_biaxial_strain": {"(0 0 1), (1 0 0)": {"HSE06": -165, "DD-r²SCAN": -176, "r²SCAN": -175}, "(0 1 0)": {"HSE06": -200, "DD-r²SCAN": -207, "r²SCAN": -205}}, "meV_per_%_of_strain_under_uniaxial_stress": {"[1 1 0], [0 1 -1]": {"HSE06": 8, "DD-r²SCAN": 10, "r²SCAN": 8}, "[1 -1 0], [0 1 1]": {"HSE06": -163, "DD-r²SCAN": -175, "r²SCAN": -172}, "[1 0 -1]": {"HSE06": -207, "DD-r²SCAN": -214, "r²SCAN": -210}, "[1 0 1]": {"HSE06": 20, "DD-r²SCAN": 20, "r²SCAN": 18}}}}, {"charge": 0, "net_spin_μB": 1, "structure_in_HSE06": {"point_group_within_0.04_Å": "m", "in_words": "One Cl lies between the sites, with 1 Si at 2.06 Å. One Se lies between the sites, with 3 Si at 2.41 to 2.46 Å and 1 Cl at 2.68 Å. A site of Si, which in the perfect crystal has 4 neighbours at a mean 2.35 Å, is empty, with 3 Si at 2.59 to 2.61 Å and 1 Si at 3.13 Å from its middle. The host's other largest moves are Si by 0.78 Å and Si by 0.33 Å.", "nearest_atoms_Å": ["Cl -0.88 -0.86 -0.42", "Se 0.88 0.87 0.61", "Si -1.82 -1.83 -1.97", "Si 1.55 1.55 -1.60", "Si 1.56 -1.38 1.36", "Si -1.37 1.55 1.36", "Si -2.95 -2.95 -0.27"]}, "elastic_dipole_eV": {"HSE06": [13.6, 13.6, 11.3, 7.7, 7.7, 9.6], "DD-r²SCAN": [14.2, 14.2, 12.4, 8.4, 8.4, 10.0], "r²SCAN": [14.0, 14.0, 12.2, 8.2, 8.2, 9.7]}, "relaxation_volume_Å3": {"HSE06": 21.0, "DD-r²SCAN": 22.0, "r²SCAN": 22.2}, "slopes_of_the_formation_energy": {"meV_per_%_of_biaxial_strain": {"(0 0 1)": {"HSE06": -188, "DD-r²SCAN": -194, "r²SCAN": -190}, "(0 1 0), (1 0 0)": {"HSE06": -149, "DD-r²SCAN": -162, "r²SCAN": -160}}, "meV_per_%_of_strain_under_uniaxial_stress": {"[1 1 0]": {"HSE06": -191, "DD-r²SCAN": -196, "r²SCAN": -193}, "[1 -1 0]": {"HSE06": 15, "DD-r²SCAN": 15, "r²SCAN": 14}, "[1 0 -1], [0 1 -1]": {"HSE06": 12, "DD-r²SCAN": 14, "r²SCAN": 12}, "[0 1 1], [1 0 1]": {"HSE06": -151, "DD-r²SCAN": -165, "r²SCAN": -162}}}}], "levels": [{"transition": "(+1/0)", "above_the_valence_band_eV": {"HSE06": 1.08, "DD-r²SCAN": 1.0, "r²SCAN": 0.74}, "growth_of_its_distance_from_the_valence_band_meV_per_GPa": {"HSE06": -12, "DD-r²SCAN": -11, "r²SCAN": -12}, "growth_of_its_distance_from_the_conduction_band_meV_per_GPa": {"HSE06": -5, "DD-r²SCAN": -6, "r²SCAN": -6}}], "agreement_of_the_methods": "Each of the defect's volumes and slopes has 3 methods. Of the 17 that aren't close to zero, they agree on every sign, and their range is a median 6% of the largest size. They agree on the order of the charges' volumes.", "series_in_HSE06": {"hydrostatic_pressure": {"volume_change_%": [-1.5, 0.0, 1.5], "pressure_GPa": [1.52, 0.0, -1.42], "band_gap_eV": [1.109, 1.136, 1.162], "charge_+1": {"change_in_formation_energy_meV": [213, 0, -210], "the_same_at_the_conduction_band_meV": [186, 0, -184], "mean_distance_from_Cl_to_its_1_nearest_Si_Å": [2.056, 2.057, 2.059], "mean_distance_from_Se_to_its_3_nearest_Si_Å": [2.414, 2.425, 2.437]}, "charge_0": {"change_in_formation_energy_meV": [194, 0, -192], "mean_distance_from_Cl_to_its_1_nearest_Si_Å": [2.054, 2.055, 2.055], "mean_distance_from_Se_to_its_3_nearest_Si_Å": [2.432, 2.446, 2.46]}, "(+1/0)_above_the_valence_band_eV": [1.064, 1.083, 1.101]}, "biaxial_strain_on_(0 0 1)_unless_another_is_named": {"strain_%": [-2.0, -1.0, 0.0, 1.0, 2.0], "stress_GPa": [-3.92, -1.9, 0.0, 1.8, 3.49], "volume_change_per_unit_strain": 1.26, "band_gap_eV": [0.89, 1.015, 1.136, 0.965, 0.799], "rise_of_the_valence_top_beyond_its_mean_slope_meV": [97, 46, 0, 86, 169], "what_spin–orbit_coupling_would_add_to_that_rise_meV": [0, 0, 0, -14, -16], "charge_+1": {"plane": ["(0 0 1)", "(0 0 1)", null, "(0 1 0)", "(0 1 0)"], "change_in_formation_energy_meV": [393, 201, 0, -117, -241], "the_same_at_the_conduction_band_meV": [147, 80, 0, -288, -578], "mean_distance_from_Cl_to_its_1_nearest_Si_Å": [2.057, 2.057, 2.057, 2.06, 2.062], "mean_distance_from_Se_to_its_3_nearest_Si_Å": [2.411, 2.417, 2.425, 2.436, 2.447]}, "charge_0": {"plane": ["(0 1 0)", "(0 1 0)", null, "(0 0 1)", "(0 0 1)"], "change_in_formation_energy_meV": [210, 129, 0, -212, -457], "mean_distance_from_Cl_to_its_1_nearest_Si_Å": [2.081, 2.058, 2.055, 2.06, 2.063], "mean_distance_from_Se_to_its_3_nearest_Si_Å": [2.58, 2.439, 2.446, 2.456, 2.464]}, "(+1/0)_above_the_valence_band_eV": [0.9, 1.011, 1.083, 0.989, 0.868], "notes": ["At -2%, +1% and +2%, (+1/0) lies in the conduction band, so the charge 0 isn't stable in the gap there, though the supercell holds it."]}, "uniaxial_stress_along_[1 1 0]_unless_another_is_named": {"strain_%": [-1.0, 0.0, 1.0], "stress_GPa": [-1.76, 0.0, 1.7], "volume_change_per_unit_strain": 0.59, "band_gap_eV": [1.027, 1.136, 1.048], "rise_of_the_valence_top_beyond_its_mean_slope_meV": [74, 0, 40], "what_spin–orbit_coupling_would_add_to_that_rise_meV": [-13, 0, -5], "charge_+1": {"direction": ["[1 0 1]", null, "[1 0 -1]"], "change_in_formation_energy_meV": [50, 0, -167], "the_same_at_the_conduction_band_meV": [-59, 0, -255], "mean_distance_from_Cl_to_its_1_nearest_Si_Å": [2.057, 2.057, 2.06], "mean_distance_from_Se_to_its_3_nearest_Si_Å": [2.418, 2.425, 2.427]}, "charge_0": {"direction": ["[1 -1 0]", null, "[1 1 0]"], "change_in_formation_energy_meV": [-30, 0, -193], "mean_distance_from_Cl_to_its_1_nearest_Si_Å": [2.053, 2.055, 2.058], "mean_distance_from_Se_to_its_3_nearest_Si_Å": [2.435, 2.446, 2.45]}, "(+1/0)_above_the_valence_band_eV": [1.003, 1.083, 1.057], "notes": ["At +1%, (+1/0) lies in the conduction band, so the charge 0 isn't stable in the gap there, though the supercell holds it."]}}, "run_times": ["r²SCAN relaxation and search for lower states of the perfect supercell, in the DFT code (256 atoms): 158 s on 16 vCPUs (AMD EPYC).", "r²SCAN relaxation, in the DFT code, 4 runs (257 atoms): 273 to 1,005 s each on 8 vCPUs (AMD EPYC, AMD EPYC 9755, Intel Xeon).", "HSE06 relaxation and search for lower states of the perfect supercell, in the DFT code (256 atoms): 30 s on one H200.", "HSE06 relaxation and search for lower states, in the DFT code, 2 runs (257 atoms): 45 to 74 s each on one H100.", "HSE06 relaxations and searches for lower states under strain of the perfect supercell, in the DFT code, 3 runs (256 atoms): 59 to 105 s each on one H100.", "HSE06 relaxations and searches for lower states under strain of the perfect supercell, in the DFT code, 4 runs (256 atoms): 56 to 65 s each on one H200.", "HSE06 relaxations and searches for lower states under strain, in the DFT code, 2 runs (257 atoms): 289 to 329 s each on one H100.", "DD-r²SCAN relaxation and search for lower states of the perfect supercell, in the DFT code (256 atoms): 47 s on one H200.", "DD-r²SCAN relaxation and search for lower states, in the DFT code, 2 runs (257 atoms): 70 to 140 s each on one H100.", "r²SCAN relaxation and search for lower states, in the DFT code, 2 runs (257 atoms): 380 to 1,224 s each on 16 vCPUs (AMD EPYC 9755)."]}